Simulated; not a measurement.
{"film": "amorphous In–Ga–Zn oxide (In:Ga:Zn = 5:1:6)", "defect": "one added O", "series": "Added O atoms in amorphous In–Ga–Zn oxide (In:Ga:Zn = 5:1:6), from site to site", "method": "Plane-wave PAW DFT in our DFT code, at the one k-point (¼, ¼, ¼) and at the film's own fixed lattice. r²SCAN found the structures, with the middle of a smooth cutoff at 330 eV in the searches and then at 540 eV. HSE06, DD-PBE0 and HISS are single points at those structures, at 510 eV. DD-PBE0 has 1/ε∞ = 0.256 of exact exchange, by the film's calculated ε∞, and HISS is a double range-separated hybrid. An even number of electrons was relaxed without spin, and then tested for a lower magnetic state in r²SCAN, but in the hybrids only at a peroxide's saddles with a narrow gap. \"HSE06, relaxed\" is no single point, but has each structure converged again in HSE06. At each charge DFT relaxed starting structures about the site. Where a first round of those gave a form of the wanted sort, with an even number of electrons, a learned potential proposed more. The lowest form of that sort was taken, which needn't be the lowest in the cell. Where hops were searched, it then settled, step by step, into any lower minimum that it reaches with its charge kept, either over less than 0.2 eV or, if that minimum is no hop away, by a way no higher than its lowest hop. The film wasn't annealed about it. At −2 the added O is an oxide ion like the rest, and is taken to be the one that is left over when all O are matched to the perfect film's sites by the least movement. At 0 two O are bonded, as a peroxide. The first starts lay within about 3.5 Å of the chosen O, and were followed wherever they relaxed to. The charge −1, which has one hole within 4.2 Å of the added O, was searched from their forms. A single hole counts as trapped if two atoms have at least 0.45 of its spin in r²SCAN, by Hirshfeld's moments. r²SCAN tends to spread a hole, and to distort the film too little about it. It may find none where a hybrid would, and the hybrids' single points may bind one too weakly. That, or a missed form, would make the correlation energy U too low. So a hole was also relaxed in HSE06 directly, with the metals pushed back from one O near the defect, and the spin set there. It began from r²SCAN's lowest minimum, or from the form with no hole, and r²SCAN's starts may include its result. In \"HSE06, relaxed\", levels and comparisons between sites take the lower of the two forms, unless that hole went over 4.2 Å away. Where it's over 0.1 eV the lower, those comparisons leave out the other methods' values that involve this charge, as a film's means always do. They leave out those values in every method where HSE06's hole didn't stay at the defect, and r²SCAN's lies over 0.2 eV above one that spread or went elsewhere. A hop moves the defect by over 1.5 Å, or changes which anions are bonded to each other. It keeps its charge all the way, and in r²SCAN has a barrier back of at least 0.15 eV. Ways on which the charge leaves for a band weren't aimed at, and don't count. An oxide ion often moves by pushing on the next, so any O within 3 Å of it may make that move. But where the spare's own place moves no more than 1.5 Å, it's called a rearrangement, and isn't ranked among the ion's hops. A peroxide's paths were searched without spin, so a lower one on which its two holes part would be missed. A hop's barrier is r²SCAN's highest saddle over the start, with no zero-point energy or correction for images. Where it has several, those within 0.1 eV of that one were tested too, and some lower ones, as where its prefactor is large. So was every saddle at which a peroxide's bond is over 1.6 Å long, or shared with a third O, as the hybrids raise those. Its rate adds the waiting time over any of them that lengthens the wait by a quarter or more in some method. An untested one may still be the slowest. A rate is along that one way, and counts no time in any minimum but the start. A hop's end may fall further. A single hop may be undone, so these aren't the activation energies of diffusion. Climbing-image nudged elastic bands (NEBs) ran towards the likeliest neighbouring minima. A saddle was sought at each hump, and any that converged was relaxed down both sides, until saddles, or NEBs with no hump, joined the two ends, or a few rounds had run. The lowest hops found are given, with each sort of end in turn. Rates are from harmonic transition-state theory with quantum modes and no thermal expansion, times Skodje and Truhlar's tunnelling factor for a parabolic barrier. A prefactor is one saddle's rate divided by exp(−barrier/kT), so it includes the zero-point energy, which the barrier leaves out. Every method's rate has r²SCAN's prefactor, in which any other mode within 15 cm⁻¹ of zero counts as 15. The modes are the whole cell's, at the lower cutoff. Structures and charges are r²SCAN's. A way that was still unjoined after a few rounds of NEBs was dropped, unless those put it under every joined hop, in which case more were run. In, Ga and Zn count as bonded to O, F or N within 2.65, 2.35 and 2.5 Å, and to Cl within 0.35 more. Two anions are bonded within 2.1 Å, or 2.3 with Cl. A metal's count of O leaves out an added O₂. Its bond to O is broken or made if it passes that length by 0.15 Å on both sides.", "film's_making": "The film is modelled by 7 cubic, periodic and stoichiometric cells of 162 atoms, with no surface and no hydrogen of their own. A learned potential cooled each from a melt, at 10 K/ps from 1,900 to 700 K, at no pressure. 1 more of this film's cells was dropped for beginning to crystallise. r²SCAN relaxed the cells to zero pressure, though a cube keeps a shear stress of about 1 GPa, and aged them: it put a vacancy (neutral, and +2) or a proton at each O, or a hydride beside each metal atom, relaxed, undid that and relaxed again, and kept any form that was over 0.04 eV lower with no O–O or metal–metal bond. A wider search can still find lower ones. A sputtered or ALD film isn't made so, and its structure may differ.", "known_errors": "At 14 sites of seven such defects in two compositions, r²SCAN's search was repeated with about twice the starts and paths. Two, of F and Cl in an O's place, found lower starts and hadn't ended. Of the others' 14 lowest barriers, eight stayed within 0.05 eV, and six fell, by 3 to 23%, so a lower hop is often missed. Converged again in cells four times as large, in r²SCAN at the lower cutoff, 13 barriers moved by 0.06 eV (root mean square; 4% of their mean), and one of them by about 20%. Another, which moves 26 atoms, didn't converge there. At the same structures, 94 r²SCAN barriers, none of them O₂'s, differed in VASP by 0.05 eV (root mean square; 4% of their mean), and the oxide ion's by 9%. Against the RPA at the same structures, 131 barriers of F, Cl, N₂ and the oxide ion differed by 8% in r²SCAN, 4% in HSE06, 5% in DD-PBE0 and 14% in HISS (root mean squares, over their mean of 1.3 eV). But 31 of a peroxide were on average 5% under the RPA's in r²SCAN, and 28% over it in HSE06, 33% in DD-PBE0 and 55% in HISS. These defects' prefactors weren't tested, and nor was the harmonic approximation.", "lab_check": "We know of no measured barrier or rate that is surely this defect's, so these values are unchecked.", "cell": {"atoms": "In30 Ga6 Zn36 O90", "side_Å": 12.75, "film's_density_g/cm³": 6.14}, "site": "cell 6, site 130, an O that was chosen at random, apart from its cell's others", "charges": [{"charge": "−2", "start": {"it_is": "an oxide ion", "its_anions": [{"atom": "O", "its_metals_(and_how_many_O_each_has)": "Zn at 2.00 Å (4 O), In at 2.16 Å (5 O), In at 2.17 Å (6 O), In at 2.26 Å (5 O)", "Bader_charge_e": -1.29}]}, "other_charges'_lowest_forms,_with_electrons_at_the_conduction_edge": {"0": {"away_Å": 2.2, "over_this_start,_with_that_move_but_no_barrier_eV": {"r²SCAN": 0.99, "HSE06": 1.4, "DD-PBE0": 2.07, "HISS": 2.43, "HSE06, relaxed": 1.46}}, "−1": {"away_Å": 1.2, "over_this_start,_with_that_move_but_no_barrier_eV": {"r²SCAN": 0.97, "HSE06": 1.44, "DD-PBE0": 1.78, "HISS": 2.11, "HSE06, relaxed": 1.41}}}, "search": "22 relaxations at neighbouring places, 18 NEBs and 14 saddles, some of which may be the same", "hops": [{"hop": "the spare oxide ion moves on", "the_spare's_place_moves,_whichever_O_takes_it,_by_Å": 4.63, "saddles_on_the_way": 2, "film's_change": {"furthest_move": "O by 2.33 Å", "move_over_0.5_Å": "6 O, 5 In and 3 Zn", "bonds_broken": "6 In–O and 3 Zn–O", "bonds_made": "6 In–O and 5 Zn–O"}, "saddle": {"its_unstable_mode_moves_most": "O", "moving_O's_metals": "Zn at 1.93 Å (4 O), In at 2.03 Å (5 O), In at 2.21 Å (5 O)", "atoms_within_3.5_Å_of_the_moving_O_xyz": "O 0.00 0.00 0.00; Zn -0.17 1.92 0.02; In 1.99 -0.39 -0.06; In -1.05 -1.88 -0.50; O -1.68 1.41 -1.17; O 0.97 -2.50 -0.10; O 1.65 -0.66 2.03; Zn -0.90 0.22 -2.60; In 0.11 0.62 2.81; Zn -2.77 0.83 0.38; O -2.81 -1.08 0.31; O 0.90 2.28 1.90; O -1.92 0.97 2.34; O 2.70 1.65 -0.36; O -1.37 -1.64 -2.55", "imaginary_wavenumber_cm⁻¹": 91}, "end": {"it_is": "an oxide ion", "its_anions": [{"atom": "O", "its_metals_(and_how_many_O_each_has)": "Zn at 1.91 Å (4 O), Zn at 1.96 Å (4 O), In at 2.09 Å (5 O), Zn at 2.14 Å (5 O)", "Bader_charge_e": -1.29}]}, "end_over_the_start_eV": {"r²SCAN": -0.01, "HSE06": -0.06, "DD-PBE0": -0.05, "HISS": -0.03, "HSE06, relaxed": -0.05}, "barrier_eV": {"r²SCAN": 0.54, "HSE06": 0.49, "DD-PBE0": 0.49, "HISS": 0.45, "HSE06, relaxed": 0.5}, "barrier's_range_across_methods": {"eV": 0.08, "percent_of_their_mean": 17}, "zero-point_change_eV": 0.01, "rates": {"100 °C": {"prefactor_THz": 2.3, "log10_of_the_rate_per_second": {"r²SCAN": 5.1, "HSE06": 5.7, "DD-PBE0": 5.7, "HISS": 6.2, "HSE06, relaxed": 5.7}, "range_in_decades": 1.1}, "250 °C": {"prefactor_THz": 2.5, "log10_of_the_rate_per_second": {"r²SCAN": 7.2, "HSE06": 7.7, "DD-PBE0": 7.7, "HISS": 8.0, "HSE06, relaxed": 7.6}, "range_in_decades": 0.8}, "400 °C": {"prefactor_THz": 2.6, "log10_of_the_rate_per_second": {"r²SCAN": 8.4, "HSE06": 8.8, "DD-PBE0": 8.7, "HISS": 9.0, "HSE06, relaxed": 8.7}, "range_in_decades": 0.6}}, "notes": ["Much of the cell rearranges on the way, so its barrier and prefactor may depend strongly on the cell's size."]}, {"hop": "the spare oxide ion moves on", "the_spare's_place_moves,_whichever_O_takes_it,_by_Å": 1.91, "saddles_on_the_way": 1, "film's_change": {"furthest_move": "O by 1.91 Å", "move_over_0.5_Å": "2 O and 1 Zn", "bonds_broken": "1 In–O and 2 Zn–O", "bonds_made": "1 In–O and 2 Zn–O"}, "saddle": {"its_unstable_mode_moves_most": "O", "moving_O's_metals": "In at 2.09 Å (6 O), In at 2.09 Å (5 O), In at 2.25 Å (6 O)", "atoms_within_3.5_Å_of_the_moving_O_xyz": "O 0.00 0.00 0.00; In -0.84 -0.99 -1.64; In 0.40 1.41 1.50; In 1.46 -1.48 0.87; O 2.32 0.61 0.83; O 1.74 -1.40 -1.39; In 2.31 0.83 -1.29; O -2.60 -0.01 -0.95; O -0.18 -1.92 2.19; Zn -1.86 -2.02 1.08; O -1.63 2.09 1.41; Zn -2.43 1.81 -0.50; O -1.28 -2.79 -0.65; O -1.03 2.49 -1.79", "imaginary_wavenumber_cm⁻¹": 100}, "end": {"it_is": "an oxide ion", "its_anions": [{"atom": "O", "its_metals_(and_how_many_O_each_has)": "In at 2.10 Å (5 O), Zn at 2.11 Å (5 O), In at 2.14 Å (5 O), In at 2.23 Å (6 O)", "Bader_charge_e": -1.29}]}, "end_over_the_start_eV": {"r²SCAN": 0.32, "HSE06": 0.31, "DD-PBE0": 0.31, "HISS": 0.32, "HSE06, relaxed": 0.3}, "barrier_eV": {"r²SCAN": 0.58, "HSE06": 0.62, "DD-PBE0": 0.62, "HISS": 0.68, "HSE06, relaxed": 0.61}, "barrier's_range_across_methods": {"eV": 0.1, "percent_of_their_mean": 17}, "zero-point_change_eV": -0.02, "rates": {"100 °C": {"prefactor_THz": 7.4, "log10_of_the_rate_per_second": {"r²SCAN": 5.1, "HSE06": 4.5, "DD-PBE0": 4.5, "HISS": 3.7, "HSE06, relaxed": 4.7}, "range_in_decades": 1.4}, "250 °C": {"prefactor_THz": 7.0, "log10_of_the_rate_per_second": {"r²SCAN": 7.3, "HSE06": 6.9, "DD-PBE0": 6.9, "HISS": 6.3, "HSE06, relaxed": 7.0}, "range_in_decades": 1.0}, "400 °C": {"prefactor_THz": 6.8, "log10_of_the_rate_per_second": {"r²SCAN": 8.5, "HSE06": 8.2, "DD-PBE0": 8.2, "HISS": 7.7, "HSE06, relaxed": 8.3}, "range_in_decades": 0.8}}}], "barriers_of_the_other_hops_that_were_found,_in_r²SCAN_at_the_lower_cutoff_eV": [0.93, 1.15, 1.43, 1.74]}, {"charge": "0", "start": {"it_is": "a peroxide ion", "bonds": ["O–O at 1.500 Å"], "its_anions": [{"atom": "O", "its_metals_(and_how_many_O_each_has)": "In at 2.20 Å (5 O), In at 2.28 Å (6 O), In at 2.55 Å (6 O)", "Bader_charge_e": -0.75}, {"atom": "O", "its_metals_(and_how_many_O_each_has)": "In at 2.23 Å (6 O), In at 2.28 Å (6 O), Zn at 2.40 Å (5 O)", "Bader_charge_e": -0.72}]}, "other_charges'_lowest_forms,_with_electrons_at_the_conduction_edge": {"−1": {"away_Å": 1.2, "over_this_start,_with_that_move_but_no_barrier_eV": {"r²SCAN": -0.03, "HSE06": 0.04, "DD-PBE0": -0.29, "HISS": -0.32, "HSE06, relaxed": -0.05}}, "−2": {"away_Å": 2.2, "over_this_start,_with_that_move_but_no_barrier_eV": {"r²SCAN": -0.99, "HSE06": -1.4, "DD-PBE0": -2.07, "HISS": -2.43, "HSE06, relaxed": -1.46}}}, "search": "36 relaxations at neighbouring places, 22 NEBs and 24 saddles, some of which may be the same", "hops": [{"hop": "the O–O bond passes to another pair of O", "saddles_on_the_way": 1, "film's_change": {"furthest_move": "O by 1.66 Å", "move_over_0.5_Å": "1 O and 1 In", "bonds_broken": "1 In–O and 1 Zn–O", "bonds_made": "1 In–O and 1 Zn–O"}, "saddle": {"its_unstable_mode_moves_most": "O", "bonds": ["O–O at 1.926 Å", "O–O at 2.085 Å"], "its_anions": [{"atom": "O", "its_metals_(and_how_many_O_each_has)": "Zn at 2.01 Å (5 O), Zn at 2.01 Å (4 O), Zn at 2.20 Å (5 O), In at 2.20 Å (5 O)", "Bader_charge_e": -1.02}, {"atom": "O", "its_metals_(and_how_many_O_each_has)": "In at 2.19 Å (5 O), In at 2.19 Å (6 O), In at 2.38 Å (6 O), In at 2.59 Å (6 O)", "Bader_charge_e": -1.09}, {"atom": "O", "its_metals_(and_how_many_O_each_has)": "Zn at 2.06 Å (5 O), In at 2.22 Å (6 O), In at 2.32 Å (6 O)", "Bader_charge_e": -0.72}], "moving_O's_metals": "Zn at 2.06 Å (5 O), In at 2.22 Å (6 O), In at 2.32 Å (6 O)", "atoms_within_3.5_Å_of_the_moving_O_xyz": "O 0.00 0.00 0.00; O -0.90 1.66 -0.38; Zn 0.05 0.51 -1.99; O 0.92 -1.86 0.19; In 2.21 0.15 0.12; In -1.09 -1.93 -0.67; Zn -2.41 0.89 0.70; O -2.62 -0.95 0.37; O 1.90 0.82 -1.92; O 1.86 -0.18 2.24; O -0.83 -1.12 -2.58; Zn -0.37 2.75 1.23; O -1.53 1.19 2.43", "imaginary_wavenumber_cm⁻¹": 282}, "end": {"it_is": "a peroxide ion", "bonds": ["O–O at 1.492 Å"], "its_anions": [{"atom": "O", "its_metals_(and_how_many_O_each_has)": "Zn at 2.03 Å (5 O), Zn at 2.04 Å (4 O), In at 2.23 Å (5 O)", "Bader_charge_e": -0.74}, {"atom": "O", "its_metals_(and_how_many_O_each_has)": "Zn at 2.02 Å (4 O), In at 2.35 Å (6 O), In at 2.47 Å (6 O)", "Bader_charge_e": -0.7}]}, "end_over_the_start_eV": {"r²SCAN": 0.57, "HSE06": 0.62, "DD-PBE0": 0.62, "HISS": 0.6, "HSE06, relaxed": 0.61}, "barrier_eV": {"r²SCAN": 1.11, "HSE06": 1.54, "DD-PBE0": 1.57, "HISS": 1.85, "HSE06, relaxed": 1.51}, "barrier's_range_across_methods": {"eV": 0.74, "percent_of_their_mean": 49}, "zero-point_change_eV": -0.03, "rates": {"100 °C": {"prefactor_THz": 13.0, "log10_of_the_rate_per_second": {"r²SCAN": -1.8, "HSE06": -7.6, "DD-PBE0": -8.0, "HISS": -11.9, "HSE06, relaxed": -7.3}, "range_in_decades": 10.1}, "250 °C": {"prefactor_THz": 12.0, "log10_of_the_rate_per_second": {"r²SCAN": 2.4, "HSE06": -1.7, "DD-PBE0": -2.0, "HISS": -4.8, "HSE06, relaxed": -1.5}, "range_in_decades": 7.2}, "400 °C": {"prefactor_THz": 11.0, "log10_of_the_rate_per_second": {"r²SCAN": 4.8, "HSE06": 1.5, "DD-PBE0": 1.3, "HISS": -0.8, "HSE06, relaxed": 1.7}, "range_in_decades": 5.6}}}], "barriers_of_the_other_hops_that_were_found,_in_r²SCAN_at_the_lower_cutoff_eV": [1.26, 1.39, 1.4, 1.45, 1.51, 1.85, 2.13], "notes": ["In r²SCAN, HSE06, DD-PBE0, HISS and relaxed HSE06, another charge's lowest form lies under the top of every hop that was found, so it may sooner change its charge in a film that has free electrons. Doing so in place may take more."]}], "note_on_the_runs": "A run of rough relaxations has up to four, with the time of all and the steps of the longest.", "run_times": ["rough r²SCAN relaxations of a search, in our DFT code, 15 runs (163 atoms): 312 to 2,529 s each on 4 vCPUs (AMD EPYC, Intel Xeon).", "rough r²SCAN bands, with their saddles and descents, in our DFT code, 40 runs (163 atoms): 235 to 4,534 s each on 4 vCPUs (AMD EPYC, Intel Xeon).", "r²SCAN saddle search and single point, in our DFT code, 3 runs (163 atoms): 370 to 537 s each on 8 vCPUs (Intel Xeon).", "single points in HSE06, DD-PBE0, HISS, with the search for lower states, in our DFT code, 6 runs (163 atoms): 40 to 63 s each on one H100.", "HSE06 saddle search and single point, in our DFT code, 3 runs (163 atoms): 30 to 38 s each on one H100.", "r²SCAN relaxation and single point, in our DFT code, 3 runs (163 atoms): 175 to 648 s each on 8 vCPUs (AMD EPYC, Intel Xeon).", "HSE06 relaxation and single point, in our DFT code, 3 runs (163 atoms): 23 to 32 s each on one H100.", "the whole cell's rough r²SCAN force constants, by finite differences, in our DFT code, 5 runs (163 atoms): 165 to 198 s each on one H100."]}